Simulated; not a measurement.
{"formula": "Cu(AsF6)2", "space_group": "P-1", "property": "magnetic ground state among collinear orders", "method": {"name": "r²SCAN+rVV10", "program": "dft", "known_error": "On insulators without a U in our tests, it told rightly whether a magnet has a net moment or is an antiferromagnet in 124 of 135, missed measured ordered moments by 0.4 μB on average, and gave an order to 9 of 22 that really have none. Its competing phases and elements may have used one too. Put on one zero, their energies agreed within 0.13 meV per atom in nine of ten, but about one magnetic run in fifty ended in another state."}, "notes": ["The moments are spins alone, and a site's is that within a sphere whose radius is about 0.4 of its atom's shortest bond.", "A label such as F2 counts that element's sites, in the structure's order.", "Without a U, the gap in r²SCAN+rVV10 of a compound with moments on an open d shell can be several times too narrow."], "caution": "Some of these results are doubtful; see the notes after them.", "structure": {"cell": {"a": 4.837, "b": 5.073, "c": 8.265, "alpha": 75.58, "beta": 88.39, "gamma": 64.06}, "sites": [["Cu", "1a", 0, 0, 0], ["As", "2i", 0.2326, 0.5075, 0.7368], ["F", "2i", 0.1552, 0.2781, 0.2749], ["F", "2i", 0.1993, 0.2597, 0.936], ["F", "2i", 0.2078, 0.2653, 0.6361], ["F", "2i", 0.2708, 0.7271, 0.8732], ["F", "2i", 0.2893, 0.7388, 0.5685], ["F", "2i", 0.3711, 0.7151, 0.2111]], "relaxed_in": "r²SCAN+rVV10", "starting_structure": "a guess, made by putting other elements into another crystal's structure, and relaxing or resizing it with learned potentials"}, "values": {"magnetic_order": "antiferromagnetic", "kind_of_order_is_decided_in_this_method": true, "net_moment_μB_per_formula_unit": 0.0, "site_moments_μB": {"Cu": [0.8, -0.8], "F2": [0.04, -0.04], "F4": [0.04, -0.04]}, "list_of_orders": [{"order": "the ground state's order (spins opposed in all of the Cu–Cu pairs at 4.84 Å, all at 5.07 Å and none at 8.26 Å)", "energy_meV_per_magnetic_atom": -0.8}, {"order": "spins opposed in all of the Cu–Cu pairs at 4.84 Å, all at 5.07 Å and all at 8.26 Å", "energy_meV_per_magnetic_atom": -0.8}, {"order": "spins opposed in none of the Cu–Cu pairs at 4.84 Å, all at 5.07 Å and none at 8.26 Å", "energy_meV_per_magnetic_atom": -0.6}, {"order": "spins opposed in none of the Cu–Cu pairs at 4.84 Å, all at 5.07 Å and all at 8.26 Å", "energy_meV_per_magnetic_atom": -0.6}, {"order": "parallel spins", "energy_meV_per_magnetic_atom": 0}]}, "ground_state": {"method": "r²SCAN+rVV10", "program": "dft", "energy_above_hull_meV_per_atom": 0}, "notes_on_the_results": {"notes": ["By their coarse meshes of k-points, the list's energies can be several meV off.", "The lowest orders that were compared lie within 1 meV per magnetic atom of each other, so in this method the crystal would order only below about 10 K, if at all, unless other pairs of spins couple more strongly.", "Spins are opposed in all of the Cu–Cu pairs at 4.84 Å and in all at 5.07 Å. The spins form alternating (110) layers, 4.1 Å apart.", "This is the lowest state found from nine collinear starts. The list's distances and energies, per Cu, are from rougher runs with fewer k-points, on the structure relaxed from parallel spins. With the full k-points, and relaxed only where that promised a gain, this state lies 0.8 meV per Cu below parallel spins. Relaxing this order promised next to no gain, so its structure is the one to which the parallel start relaxed. The list leaves out further states, from 0.0 up."]}}